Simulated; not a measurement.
{"film": "amorphous In–Ga–Sn oxide (In:Ga:Sn = 4:1:1)", "defect": "an oxygen vacancy", "series": "Oxygen vacancies in amorphous In–Ga–Sn oxide (In:Ga:Sn = 4:1:1), from site to site", "method": "Plane-wave PAW DFT in our DFT code, at the one k-point (¼, ¼, ¼) and at the film's own fixed lattice. r²SCAN found the structures, with the middle of a smooth cutoff at 330 eV in the searches and then at 540 eV. HSE06, DD-PBE0 and HISS are single points at those structures, at 510 eV. DD-PBE0 has 1/ε∞ = 0.254 of exact exchange, by the film's calculated ε∞, and HISS is a double range-separated hybrid. An even number of electrons was relaxed without spin, and then tested for a lower magnetic state in r²SCAN, but in the hybrids only at saddles with a narrow gap. \"HSE06, relaxed\" is no single point, but has each structure converged again in HSE06. At each charge DFT relaxed starting structures about the site, and for a full shell that stayed there a learned potential proposed more. The lowest form at the site was taken, which needn't be the lowest in the cell. Where hops were searched, it then settled, step by step, into any lower minimum that it reaches with its electrons kept, either over less than 0.2 eV or, if that minimum is no hop away, by a way no higher than its lowest hop. Values are for the settled form unless they say otherwise. A vacancy lies at that O site of the perfect film which is left over when all O are matched to those by the least movement, so it can move while trapped electrons stay on some of the same metals. An ionised one often settles at another site, and its main level then includes that move. Annealing, which wasn't done, would let an ionised one find lower sites and the glass close up further about it, and so raise its levels. Where no other start held two electrons, some moved metals or an O by 1 to 3 Å to make room for them, and how fast such a form arises is unknown. A hop moves an O or H by over 1.5 Å to another site, or changes what an H is bonded to. It keeps any trapped electrons at every minimum and saddle on its way, and in r²SCAN has a barrier back of at least 0.15 eV. Its barrier is r²SCAN's highest saddle over the start, with no zero-point energy or correction for images. Where it has several, those within 0.1 eV of that one were tested too, and some lower ones, as where its prefactor is large. Its rate adds the waiting time over any of them that lengthens the wait by a quarter or more in some method. An untested one may still be the slowest. A rate is along that one way, and counts no time in any minimum but the start. A hop's end may fall further. A single hop may be undone, so these aren't the activation energies of diffusion. Climbing-image nudged elastic bands (NEBs) ran towards the likeliest neighbouring minima. A saddle was sought at each hump, and any that converged was relaxed down both sides, until saddles, or NEBs with no hump, joined the two ends, or a few rounds had run. The lowest hops found are given, with each sort of end in turn. Rates are from harmonic transition-state theory with quantum modes and no thermal expansion, times Skodje and Truhlar's tunnelling factor for a parabolic barrier. A prefactor is one saddle's rate divided by exp(−barrier/kT), so it includes the zero-point energy, which the barrier leaves out. Every method's rate has r²SCAN's prefactor, in which any other mode within 15 cm⁻¹ of zero counts as 15. The modes are the whole cell's, at the lower cutoff. Structures and charges are r²SCAN's. A metal counts as bonded to O and to H within 2.65 and 2.45 Å for In, 2.35 and 2.2 Å for Ga and 2.6 and 2.35 Å for Sn. A bond to O is broken or made if it passes that by 0.15 Å on both sides. Coordinates are in Å from the O, the vacant site, the H or the middle of two H.", "film's_making": "The film is modelled by 6 cubic and periodic cells of 155 atoms, with no surface and no hydrogen of their own. They're fully oxidised (In at +3, Ga at +3, Sn at +4), so no cation dopes them, and they have no carriers. A learned potential cooled each from a melt, at 30 K/ps from 1,900 to 700 K, at no pressure. Its cations began mixed at random, and cells so small can't show whether they would separate. r²SCAN relaxed the cells to zero pressure, though a cube keeps a shear stress, mostly of 1 to 2 GPa, and aged them: it put a vacancy (neutral, and +2) or a proton at each O, or a hydride beside each metal atom, relaxed, undid that and relaxed again, and kept forms that were over 0.04 eV lower with no O–O or metal–metal bond. A wider search can still find lower ones. A sputtered or ALD film isn't made so, and its structure may differ.", "known_errors": "A random sample of defects was repeated, across some tens of amorphous oxides of In or Sn with various other cations. At the same structures, 55 r²SCAN barriers differed in VASP by 0.04 eV (root mean square; 5% of their mean). Against the RPA at the same structures, 227 barriers differed by 14% of their mean in r²SCAN, 8% in HSE06, 7% in DD-PBE0 and 18% in HISS (root mean squares). On average r²SCAN's were 7% lower, and HISS's 7% higher. The following tests are of the same methods in amorphous In–Ga–Zn oxides, and not in this film. At 34 sites r²SCAN's search was repeated with twice the effort and another seed. Of their 50 lowest barriers, 37 stayed within 0.05 eV. The rest moved by a median of 24%, and three several-fold, mostly as the defect began in another form. At the full cutoff and with opposite finite differences, 12 hops' r²SCAN prefactors moved by 0.08 of a decade (root mean square; 20%), but the harmonic approximation itself wasn't tested. Converged again in cells eight times as large, in r²SCAN at the lower cutoff, 61 barriers moved by 0.10 eV (root mean square; 12% of their mean), and most where the defect rearranges the film widely. Nine more had saddles whose filled level lay over r²SCAN's conduction edge or within 0.3 eV of it, and at least four of those ionised. Even with their electrons kept at the defect, the nine fell by 25% on average (17% in HSE06 at those structures), and two by over 75%. ", "lab_check": "Nothing that this method gives for defects in this film has been checked against measurements. Against six measured amorphous oxides with Sn or Mg, HSE06's gaps were on average 31% too narrow, and HISS's and DD-PBE0's 12 and 15% off (root mean squares). What follows is of the same method in oxides of In, Ga and Zn alone. We found no measured barrier or rate that is known to be this defect's, so these values are unchecked. Models of films' anneals and transistors' drift that were built on like calculations have missed their tests against measurements.", "cell": {"atoms": "In40 Ga10 Sn10 O95", "side_Å": 12.57, "film's_density_g/cm³": 6.61}, "site": "cell 6, site 96 (In3Sn), an O that was chosen at random, apart from its cell's others", "charges": [{"charge": "+2", "start": {"vacant_O_site_in_the_perfect_film": {"its_metals_(and_how_many_O_each_has)": "In at 2.10 Å (5 O), Sn at 2.12 Å (6 O), In at 2.27 Å (7 O), In at 2.34 Å (6 O)", "Bader_charge_e": -1.28, "electron's_potential_energy_over_the_mean_at_O_eV": -0.19}}, "search": "14 relaxations at neighbouring places, 35 NEBs and 37 saddles", "hops": [{"hop": "the vacancy moves", "saddles_on_the_way": 2, "film's_change": {"furthest_move": "O by 2.59 Å", "move_over_0.5_Å": "11 O, 4 In and 1 Sn", "bonds_broken": "8 In–O, 1 Ga–O and 1 Sn–O", "bonds_made": "8 In–O and 2 Sn–O"}, "saddle": {"its_unstable_mode_moves_most": "O", "moving_O's_metals": "Sn at 1.96 Å (5 O), In at 2.12 Å (5 O), In at 2.37 Å (6 O)", "atoms_within_3.5_Å_of_the_moving_O_xyz": "O 0.00 0.00 0.00; Sn -1.14 1.56 -0.33; In 0.12 -1.66 -1.31; In 1.76 -0.62 1.46; O 1.49 -2.11 0.08; O 0.13 -1.23 2.60; O -0.80 1.42 -2.38; O 1.59 -0.46 -2.48; O -2.21 1.57 1.43; O 2.48 2.04 0.05; Sn 2.78 0.82 -1.43; In -1.45 -2.27 1.80; O -3.01 0.93 -0.99; O -0.41 3.37 -0.15; O -0.88 -3.34 -0.04", "imaginary_wavenumber_cm⁻¹": 63}, "end": {"metals_about_the_emptied_site": "InSn2"}, "end_over_the_start_eV": {"r²SCAN": -0.82, "HSE06": -0.74, "DD-PBE0": -0.75, "HISS": -0.68, "HSE06, relaxed": -0.74}, "barrier_eV": {"r²SCAN": 0.67, "HSE06": 0.65, "DD-PBE0": 0.65, "HISS": 0.69, "HSE06, relaxed": 0.66}, "barrier's_range_across_methods": {"eV": 0.05, "percent_of_their_mean": 7}, "zero-point_change_eV": 0.0, "other_saddles_that_slow_it": [{"over_r²SCAN's_highest_eV": {"r²SCAN": -0.08, "HSE06": 0.01, "DD-PBE0": 0.02, "HISS": 0.1}, "imaginary_wavenumber_cm⁻¹": 47, "zero-point_change_eV": -0.03, "prefactor_THz": {"100 °C": 31.0, "250 °C": 30.0, "400 °C": 30.0}}], "rates": {"100 °C": {"prefactor_THz": 11.0, "log10_of_the_rate_per_second": {"r²SCAN": 4.0, "HSE06": 4.1, "DD-PBE0": 4.1, "HISS": 2.7, "HSE06, relaxed": 3.9}, "range_in_decades": 1.4}, "250 °C": {"prefactor_THz": 13.0, "log10_of_the_rate_per_second": {"r²SCAN": 6.6, "HSE06": 6.6, "DD-PBE0": 6.7, "HISS": 5.7, "HSE06, relaxed": 6.5}, "range_in_decades": 1.0}, "400 °C": {"prefactor_THz": 14.0, "log10_of_the_rate_per_second": {"r²SCAN": 8.1, "HSE06": 8.1, "DD-PBE0": 8.1, "HISS": 7.4, "HSE06, relaxed": 8.0}, "range_in_decades": 0.7}}, "notes": ["Its rates count the other saddle given too, while the barrier and the prefactor beside them are those of r²SCAN's highest alone. A height over it is from single points at both saddles, as the search left them, with spin tested only at a narrow gap. Relaxed HSE06 takes HSE06's."]}, {"hop": "the vacancy moves", "saddles_on_the_way": 2, "film's_change": {"furthest_move": "O by 2.08 Å", "move_over_0.5_Å": "12 O and 3 In", "bonds_broken": "11 In–O, 1 Ga–O and 2 Sn–O", "bonds_made": "11 In–O and 2 Sn–O"}, "saddle": {"its_unstable_mode_moves_most": "O", "moving_O's_metals": "Sn at 2.09 Å (6 O), In at 2.15 Å (6 O), In at 2.29 Å (5 O), Sn at 2.52 Å (6 O)", "atoms_within_3.5_Å_of_the_moving_O_xyz": "O 0.00 0.00 0.00; Sn 1.44 1.41 0.54; In -1.35 -1.67 -0.14; In -0.21 0.92 -2.08; Sn -1.49 1.35 1.51; O 1.73 1.31 -1.51; O -1.08 -0.96 -2.23; O 0.44 1.23 2.35; O -2.11 -0.52 1.62; O -0.51 2.68 0.37; In 2.62 -1.76 -0.37; O 3.15 0.20 0.69; O -0.83 -2.88 1.57", "imaginary_wavenumber_cm⁻¹": 132}, "end": {"metals_about_the_emptied_site": "In3Ga"}, "end_over_the_start_eV": {"r²SCAN": -1.73, "HSE06": -1.72, "DD-PBE0": -1.73, "HISS": -1.78, "HSE06, relaxed": -1.73}, "barrier_eV": {"r²SCAN": 0.73, "HSE06": 0.79, "DD-PBE0": 0.79, "HISS": 0.94, "HSE06, relaxed": 0.8}, "barrier's_range_across_methods": {"eV": 0.22, "percent_of_their_mean": 27}, "zero-point_change_eV": -0.01, "rates": {"100 °C": {"prefactor_THz": 8.9, "log10_of_the_rate_per_second": {"r²SCAN": 3.1, "HSE06": 2.3, "DD-PBE0": 2.2, "HISS": 0.2, "HSE06, relaxed": 2.1}, "range_in_decades": 2.9}, "250 °C": {"prefactor_THz": 9.1, "log10_of_the_rate_per_second": {"r²SCAN": 5.9, "HSE06": 5.3, "DD-PBE0": 5.3, "HISS": 3.9, "HSE06, relaxed": 5.2}, "range_in_decades": 2.1}, "400 °C": {"prefactor_THz": 9.2, "log10_of_the_rate_per_second": {"r²SCAN": 7.5, "HSE06": 7.0, "DD-PBE0": 7.0, "HISS": 5.9, "HSE06, relaxed": 7.0}, "range_in_decades": 1.6}}}, {"hop": "the vacancy moves", "saddles_on_the_way": 2, "at_the_highest": "a rearrangement on the way", "film's_change": {"furthest_move": "O by 1.99 Å", "move_over_0.5_Å": "5 O and 3 In", "bonds_broken": "5 In–O and 1 Sn–O", "bonds_made": "3 In–O, 1 Ga–O and 1 Sn–O"}, "saddle": {"its_unstable_mode_moves_most": "O", "moving_O's_metals": "In at 1.98 Å (5 O), In at 2.03 Å (6 O), In at 2.07 Å (6 O)", "atoms_within_3.5_Å_of_the_moving_O_xyz": "O 0.00 0.00 0.00; In -0.90 1.64 -0.66; In -0.67 -1.90 -0.24; In 1.84 -0.07 0.95; O 1.20 -2.18 1.10; O -2.33 -0.74 -1.22; O 1.66 2.03 0.91; In -1.57 0.11 2.37; O -1.16 2.05 1.77; O 0.68 0.01 2.90; O 0.00 -2.01 -2.33; O -1.34 -1.94 2.07; O -0.83 1.54 -2.77; O 3.07 -1.00 -0.55; In -1.25 -0.52 -3.09; O -2.88 1.88 -0.34", "imaginary_wavenumber_cm⁻¹": 61}, "end": {"metals_about_the_emptied_site": "In2Sn2"}, "end_over_the_start_eV": {"r²SCAN": -0.44, "HSE06": -0.39, "DD-PBE0": -0.4, "HISS": -0.3, "HSE06, relaxed": -0.38}, "barrier_eV": {"r²SCAN": 0.77, "HSE06": 0.81, "DD-PBE0": 0.81, "HISS": 0.9, "HSE06, relaxed": 0.8}, "barrier's_range_across_methods": {"eV": 0.13, "percent_of_their_mean": 16}, "zero-point_change_eV": -0.04, "other_saddles_that_slow_it": [{"over_r²SCAN's_highest_eV": {"r²SCAN": -0.18, "HSE06": -0.14, "DD-PBE0": -0.15, "HISS": -0.11}, "imaginary_wavenumber_cm⁻¹": 47, "zero-point_change_eV": -0.03, "prefactor_THz": {"100 °C": 31.0, "250 °C": 30.0, "400 °C": 30.0}}], "rates": {"100 °C": {"prefactor_THz": 180.0, "log10_of_the_rate_per_second": {"r²SCAN": 3.9, "HSE06": 3.3, "DD-PBE0": 3.3, "HISS": 2.0, "HSE06, relaxed": 3.4}, "range_in_decades": 1.9}, "250 °C": {"prefactor_THz": 180.0, "log10_of_the_rate_per_second": {"r²SCAN": 6.8, "HSE06": 6.4, "DD-PBE0": 6.4, "HISS": 5.4, "HSE06, relaxed": 6.4}, "range_in_decades": 1.4}, "400 °C": {"prefactor_THz": 180.0, "log10_of_the_rate_per_second": {"r²SCAN": 8.4, "HSE06": 8.0, "DD-PBE0": 8.0, "HISS": 7.2, "HSE06, relaxed": 8.1}, "range_in_decades": 1.2}}, "notes": ["Its rates count the other saddle given too, while the barrier and the prefactor beside them are those of r²SCAN's highest alone. A height over it is from single points at both saddles, as the search left them, with spin tested only at a narrow gap. Relaxed HSE06 takes HSE06's."]}]}, {"charge": "0", "start": {"vacant_O_site_in_the_perfect_film": {"its_metals_(and_how_many_O_each_has)": "In at 2.10 Å (5 O), Sn at 2.12 Å (6 O), In at 2.27 Å (7 O), In at 2.34 Å (6 O)", "Bader_charge_e": -1.28, "electron's_potential_energy_over_the_mean_at_O_eV": -0.19}, "trapped_electrons": {"of_the_highest_filled_level": "In with 4 O has 23% (and gains 0.70 e), Sn with 5 O has 7% (and gains 0.27 e)", "closest_of_those_metals": "In–Sn at 3.13 Å, against 3.38 in the perfect film"}}, "search": "15 relaxations at neighbouring places, 13 NEBs and 18 saddles", "ionising": "It can give electrons to the conduction band. In r²SCAN the lowest such way found has its top 0.53 eV over the start. That is only an upper bound, and has no rate, since the band lies well over its true edge at this k-point. That way is lower than any hop that was found at this charge, so in r²SCAN it would probably ionise first.", "hops": [{"hop": "the vacancy moves", "saddles_on_the_way": 1, "film's_change": {"furthest_move": "O by 2.12 Å", "move_over_0.5_Å": "1 O and 1 In", "bonds_broken": "1 In–O and 1 Ga–O", "bonds_made": "1 In–O and 1 Ga–O"}, "saddle": {"its_unstable_mode_moves_most": "O", "moving_O's_metals": "In at 2.12 Å (6 O), In at 2.28 Å (5 O), Ga at 2.31 Å (5 O), Ga at 2.33 Å (4 O), In at 2.63 Å (5 O)", "atoms_within_3.5_Å_of_the_moving_O_xyz": "O 0.00 0.00 0.00; In -1.35 -0.18 1.62; In -0.30 2.19 -0.56; Ga 0.36 -2.21 -0.55; Ga -1.11 -0.13 -2.05; In 2.38 -0.46 1.01; O -1.16 -2.34 0.56; O -0.52 2.10 1.58; O 0.00 -1.59 -2.30; O 2.14 -1.71 -0.60; O 1.64 2.53 0.12; O 1.64 1.07 -2.50", "imaginary_wavenumber_cm⁻¹": 316}, "end": {"trapped_electrons": {"of_the_highest_filled_level": "Ga with 3 O has 23% (and gains 0.66 e), In with 4 O has 16% (and gains 0.50 e)", "closest_of_those_metals": "Ga–In at 2.62 Å, against 3.45 in the perfect film"}, "metals_about_the_emptied_site": "In2Ga"}, "end_over_the_start_eV": {"r²SCAN": 0.82, "HSE06": 0.81, "DD-PBE0": 0.79, "HISS": 0.8, "HSE06, relaxed": 0.81}, "barrier_eV": {"r²SCAN": 1.8, "HSE06": 2.04, "DD-PBE0": 2.09, "HISS": 2.55, "HSE06, relaxed": 2.04}, "barrier's_range_across_methods": {"eV": 0.75, "percent_of_their_mean": 36}, "zero-point_change_eV": -0.08, "rates": {"100 °C": {"prefactor_THz": 360.0, "log10_of_the_rate_per_second": {"DD-PBE0": -13.7}}, "250 °C": {"prefactor_THz": 260.0, "log10_of_the_rate_per_second": {"DD-PBE0": -5.8}}, "400 °C": {"prefactor_THz": 220.0, "log10_of_the_rate_per_second": {"DD-PBE0": -1.3}}}, "notes": ["At the saddle, in r²SCAN, HSE06, HISS and relaxed HSE06, the highest filled level lies over the conduction edge or within 0.3 eV of it, so in a larger cell the band may take its electrons."]}], "notes": ["The search went on past any minimum in which its electrons stayed on the same two metals, or in the same lone pair of a Sn, Sb or Ge, and counted that as its own site.", "At the start, in r²SCAN, the highest filled level lies over the conduction edge or within 0.3 eV of it, so in a larger cell the band may take its electrons."]}], "note_on_the_runs": "A run of rough relaxations has up to four, with the time of all and the steps of the longest.", "run_times": ["rough r²SCAN relaxations of a search, in our DFT code, 8 runs (154 atoms): 275 to 601 s each on 4 vCPUs (AMD EPYC).", "rough r²SCAN bands, with their saddles and descents, in our DFT code, 48 runs (154 atoms): 221 to 4,049 s each on 4 vCPUs (AMD EPYC, Intel Xeon).", "r²SCAN saddle search and single point, in our DFT code, 5 runs (154 atoms): 197 to 409 s each on 8 vCPUs (AMD EPYC, Intel Xeon).", "single points in HSE06, DD-PBE0, HISS, with the search for lower states, in our DFT code, 8 runs (154 atoms): 37 to 121 s each on one H100.", "HSE06 saddle search and single point, in our DFT code, 4 runs (154 atoms): 28 to 44 s each on one H100.", "r²SCAN relaxation and single point, in our DFT code, 4 runs (154 atoms): 178 to 225 s each on 8 vCPUs (AMD EPYC, Intel Xeon).", "HSE06 relaxation and single point, in our DFT code, 4 runs (154 atoms): 22 to 23 s each on one H100.", "the whole cell's rough r²SCAN force constants, by finite differences, in our DFT code, 7 runs (154 atoms): 145 to 180 s each on one H100.", "single points in r²SCAN, HSE06, DD-PBE0, HISS, with the search for lower states, in our DFT code, 3 runs (154 atoms): 43 to 47 s each on one H100."]}